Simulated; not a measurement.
{"title": "Diffusion of Pt through Ni₃Si, as an interstitial", "series": ["Guests in Ni₃Si, between the sites", "Pt in silicides, between the sites"], "method": "Plane-wave PAW DFT in our DFT code, in a neutral periodic cell of the ideal crystal, of fixed size, at 0 K, with no zero-point energy or spin–orbit coupling. The learned potential PET-MAD-S 1.6 proposed starting structures, and gives none of the values. r²SCAN relaxed them with quicker settings: a 2×2×2 k-mesh, a smearing of 0.2 eV, coarser grids, larger cores for a host's late metals, and plane waves that fade out around 390 eV. r²SCAN's energies are single points at those structures, on a 7×7×7 mesh (interpolated from a coarser one) with that cutoff at 570 eV and a search for lower electronic and magnetic states, and are extrapolated from a smearing of 0.1 eV to none. PBEsol, RPBE and optB86b-vdW gave single points on the coarse mesh, with spin only where r²SCAN has moments and with those structures stretched to each one's own lattice, and take r²SCAN's correction for the mesh.", "search": "The potential found 9 forms and tried 82 paths between them. r²SCAN then made 23 relaxations, screened the saddles that could matter by single points, and made 14 climbing-image elastic bands, from bent starts. No saddle's vibrations were calculated. The search lets the guest push out a host atom that stays near, but adds no other defect to the ideal crystal. This is diffusion through the perfect lattice, while in a real film grain boundaries are often much faster.", "definitions": "The migration barrier is the highest saddle of the lowest path found on which the guest can travel without end, over the defect's lowest form. The highest saddle over the guest's own element is the solution energy plus the barrier. The guest comes from face-centred cubic Pt. A relaxation volume is by how much the defect would swell a free crystal, and directions are on the conventional cell's three axes.", "known_errors": "Interstitials' barriers in compounds haven't been checked against measurements. In tests, a final mesh 1.6 times as dense moved 9 barriers by 0.01 eV on average (0.4% of their size, and 0.03 eV at most), and 21 vacancies' formation energies by 0.03 eV on average (1.4% of their size, and 0.13 eV at most). Cells of twice the size moved 14 barriers by 0.09 eV on average (3.0% of their size, and 0.39 eV at most), and 12 vacancies' formation energies by 0.07 eV on average (2.3% of their size, and 0.29 eV at most). VASP in our DFT code's place moved 7 barriers by 0.01 eV on average (0.3% of their size, and 0.02 eV at most), and 4 vacancies' formation energies by 0.01 eV on average (0.3% of their size, and 0.02 eV at most). The search can miss a lower path or form. Of 53 routes that a test searched again, twice as hard and with other potentials, 4 ended with a saddle or a resting form over 0.1 eV lower, and 2 with one that much higher, by up to 23% of the barrier. ", "host": {"name": "Ni₃Si", "structure": "Cu₃Au type", "space_group": "Pm-3m (221)", "r²SCAN lattice constants, Å": [3.464, 3.464, 3.464], "r²SCAN bulk modulus, GPa": 240, "supercell": "108 sites, at least 10.39 Å from their images", "formation energy, eV per atom": {"r²SCAN": -0.43, "PBEsol": -0.53, "RPBE": -0.43, "optB86b-vdW": -0.45}, "r²SCAN mean Bader charges, e": {"Ni": -0.16, "Si": 0.47}, "r²SCAN chemical potentials, in eV from the pure elements'": {"Ni-rich": {"Ni": 0.0, "Si": -1.74}, "Si-rich": {"Ni": -0.58, "Si": 0.0}}}, "values": {"migration barrier, eV": {"r²SCAN": 1.53, "PBEsol": 1.55, "RPBE": 1.22, "optB86b-vdW": 1.37}, "solution energy, eV": {"r²SCAN": 3.68, "PBEsol": 3.66, "RPBE": 3.11, "optB86b-vdW": 3.31}, "highest saddle over the guest's own element, eV": {"r²SCAN": 5.21, "PBEsol": 5.21, "RPBE": 4.33, "optB86b-vdW": 4.68}, "directions": "That barrier is for travel in all three dimensions.", "agreement": "r²SCAN, PBEsol, RPBE and optB86b-vdW put the migration barrier from 1.22 to 1.55 eV, a spread of 22% of r²SCAN's value."}, "rates": {"about": "Each is log₁₀ of a rate in s⁻¹, as ν exp(−E/kT) with that functional's energy. ν is 1.8 THz, the frequency in a sine-shaped well of the limiting hop's r²SCAN height, length and mass. That leaves out the entropy and the number of equivalent hops, which can add two or more decades, and an error of 0.1 eV is 0.75 decades at 400 °C.", "one interstitial's passages over the highest saddle": {"100 °C": {"r²SCAN": -8.4, "PBEsol": -8.7, "RPBE": -4.2, "optB86b-vdW": -6.3}, "400 °C": {"r²SCAN": 0.8, "PBEsol": 0.6, "RPBE": 3.1, "optB86b-vdW": 2.0}, "800 °C": {"r²SCAN": 5.1, "PBEsol": 5.0, "RPBE": 6.5, "optB86b-vdW": 5.8}}}, "the lowest form, in r²SCAN": {"form": "The guest is on a site of Ni, 0.07 Å from its centre. Empty or shared site: Ni (2.4 Å from the guest). An atom of Ni (2.6 Å from the guest) lies off the sites, 2.04 Å from an atom of Ni. An atom of Ni (2.6 Å from the guest) lies off the sites, 2.04 Å from an atom of Ni.", "guest's nearest atoms' distances, Å": {"Ni": [2.55, 2.55, 2.55, 2.56, 2.56, 2.56, 2.56, 2.61, 2.61], "Si": [2.55, 2.55, 2.58, 2.58]}, "guest's Bader charge, e": -0.84, "guest's Bader volume, Å³": 16.2, "guest's moment, μB": 0.02, "relaxation volume, Å³": 24.3, "atoms around the guest (x y z from it, Å)": "Ni 0.00 1.85 1.75; Ni 0.00 -1.73 -1.87; Si -1.78 1.83 -0.07; Si 1.78 1.83 -0.07; Ni 0.00 1.78 -1.83; Ni 1.76 0.03 -1.85; Ni -1.76 0.03 -1.85; Ni 1.86 0.33 1.73; Ni -1.86 0.33 1.73; Si -1.87 -1.74 -0.30; Si 1.87 -1.74 -0.30; Ni -1.02 -1.71 1.69; Ni 1.02 -1.71 1.69; Ni 0.00 -0.03 3.38; Ni 0.00 -3.38 -0.01; Ni 0.00 3.47 -0.05; Ni -3.48 0.05 -0.07; Ni 3.48 0.05 -0.07"}, "the highest saddle, in r²SCAN": {"on a hop in which": "the guest moves 2.08 Å, an atom of Ni moves 1.93 Å, an atom of Ni moves 1.89 Å, an atom of Ni moves 1.31 Å and an atom of Ni moves 1.28 Å", "guest's nearest atoms' distances, Å": {"Ni": [2.23, 2.23, 2.42, 2.42, 2.57, 2.57], "Si": [2.25, 2.25]}, "guest's Bader charge, e": -1.43, "guest's Bader volume, Å³": 17.5, "guest's moment, μB": 0.09, "relaxation volume, Å³": 29.4, "atoms around the guest (x y z from it, Å)": "Ni -0.49 -2.18 0.00; Ni 2.18 0.49 0.00; Si -0.54 0.54 -2.12; Si -0.54 0.54 2.12; Ni -0.54 2.36 0.00; Ni -2.36 0.54 0.00; Ni 1.34 -1.34 -1.73; Ni 1.34 -1.34 1.73; Ni 1.28 2.14 -1.70; Ni 1.28 2.14 1.70; Ni -2.14 -1.28 -1.70; Ni -2.14 -1.28 1.70; Ni 1.51 -3.15 0.00; Ni 3.15 -1.51 0.00"}, "path": {"about": "Energies here are r²SCAN's with the quicker settings, over form A, which is the lowest with the final ones. These hops can be repeated without end, and each round advances the guest by 2.45 Å along [0 1 1] on average.", "forms": {"A": {"energy, eV": 0.0, "form": "The guest is on a site of Ni, 0.07 Å from its centre. Empty or shared site: Ni (2.4 Å from the guest). An atom of Ni (2.6 Å from the guest) lies off the sites, 2.04 Å from an atom of Ni. An atom of Ni (2.6 Å from the guest) lies off the sites, 2.04 Å from an atom of Ni."}, "B": {"energy, eV": 0.42, "form": "The guest is on a site of Ni, 0.05 Å from its centre. Empty or shared site: Ni (3.5 Å from the guest). An atom of Ni (3.7 Å from the guest) lies off the sites, 2.03 Å from an atom of Ni. An atom of Ni (3.7 Å from the guest) lies off the sites, 2.03 Å from an atom of Ni."}, "C": {"energy, eV": 0.6, "form": "The guest is on a site of Ni, 0.35 Å from its centre. Empty or shared site: Ni (2.7 Å from the guest). An atom of Ni (2.3 Å from the guest) lies off the sites, 2.02 Å from an atom of Ni. An atom of Ni (3.5 Å from the guest) lies off the sites, 2.02 Å from an atom of Ni."}, "D": {"energy, eV": 0.19, "form": "The guest is on a site of Ni, 0.02 Å from its centre. Empty or shared site: Ni (3.4 Å from the guest). An atom of Ni (2.5 Å from the guest) lies off the sites, 2.02 Å from an atom of Ni. An atom of Ni (4.5 Å from the guest) lies off the sites, 2.02 Å from an atom of Ni."}}, "hops": [{"from": "A", "to": "B", "in which": "an atom of Ni moves 2.15 Å, an atom of Ni moves 1.06 Å and an atom of Ni moves 1.05 Å", "top, eV": 1.45}, {"from": "B", "to": "C", "in which": "an atom of Ni moves 1.06 Å", "top, eV": 0.8}, {"from": "C", "to": "D", "in which": "an atom of Ni moves 0.97 Å", "top, eV": 0.63}, {"from": "D", "to": "C", "in which": "an atom of Ni moves 0.97 Å", "top, eV": 0.63}, {"from": "C", "to": "C", "in which": "the guest moves 2.08 Å, an atom of Ni moves 1.93 Å, an atom of Ni moves 1.89 Å, an atom of Ni moves 1.31 Å and an atom of Ni moves 1.28 Å", "top, eV": 1.54}, {"from": "C", "to": "B", "in which": "an atom of Ni moves 1.06 Å", "top, eV": 0.8}, {"from": "B", "to": "A", "in which": "an atom of Ni moves 2.15 Å, an atom of Ni moves 1.06 Å and an atom of Ni moves 1.05 Å", "top, eV": 1.45}]}, "run_times": ["r²SCAN relaxation of the perfect supercell, in our DFT code (108 atoms): 38 s on 16 vCPUs (AMD EPYC).", "r²SCAN single points at the full cutoff, on the fine mesh with a search for lower electronic states, and on the coarse mesh, in our DFT code, 4 runs (108 to 109 atoms): 78 to 108 s each on one H100.", "single points in PBEsol, RPBE, optB86b-vdW, in our DFT code, 2 runs (108 to 109 atoms): 30 to 76 s each on one H100.", "relaxations of a reference crystal or molecule in each functional, in our DFT code, 8 runs (1 to 8 atoms): 9 to 31 s each on 8 vCPUs (AMD EPYC, AMD EPYC 9755).", "a search for forms and paths with the learned potential PET-MAD-S 1.6, which only proposes structures (109 atoms): 7,941 s on 8 vCPUs (AMD EPYC).", "a stretch of the search for the lowest path, which is many r²SCAN relaxations and elastic bands, in our DFT code (109 atoms): 315 s on one H100."]}